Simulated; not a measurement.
{"material": "P6₃/mmc Pt₂Si₃(0001) on I4₁/amd ZrSiO₄(100)", "family": "metals on semiconductors and insulators", "design": {"substrate": "ZrSiO4", "film": "Pt2Si3", "fit": 1}, "method": "One abrupt interface between two stoichiometric slabs in vacuum, at 0 K, with the film strained to the substrate. Indices are on the axes of each space group's standard setting. Each crystal was relaxed beforehand in r²SCAN+rVV10 in VASP. The learned potential PET-MAD ranked its faces and endings, and with D3 chose the arrangement, and but for magnetic metals and some other magnets set the film's thinning and inner displacements and each slab's far face, which DFT holds as they are. r²SCAN+rVV10 in our DFT code (PAW, 480 eV, dipole correction) relaxed up to 6 Å on each side of the interface, and the same atoms of each slab alone, for up to three pairs of endings. The values are those of the pair with the highest work of separation less the cost of its two cuts, which is the potential's less what the bare slabs gain in DFT. Band edges are those of the unstrained bulk crystals in HSE06, plus any spin–orbit shift from r²SCAN in VASP, lined up by the atoms' potentials in each slab's middle, and followed to the interface along any field there.", "check_against_measurements": {"summary": "The barriers were compared with published measurements on 249 pairs, whatever face was measured and with a pair's two barriers related by its measured gap, and were 0.45 eV off for electrons and 0.53 for holes (root mean square), with the largest misses on wide gaps. Their differences between two substrates under one metal beat predicting none, though for electrons only narrowly without the gaps of over 5 eV, but those between two metals on one substrate didn't: they were 0.44 eV off against 0.38, though 70% of those measured at 0.2 eV or more had the right sign. The works were compared with those of 62 pairs, mostly from liquid drops on ceramics or glass and then raised by 28% (the median by which the solid metals' calculated surface energies exceed their liquids' measured surface tensions), and were 0.76 J/m² too high on average, most of all on nitrides, SiC and diamond, and their differences were worse than predicting none (1.04 against 0.54 J/m²). The dipole is unchecked. Where two metals' barriers were calculated to differ by 0.65 eV or more, the measured difference was typically a third of that, so a ranking of metals is the calculation's, and may not hold in real contacts. The 25 electron barriers that were calculated at 0.6 eV or less, with 1.5 eV or more for holes, were 0.5 eV too low on average. About a fifth of the library was added after this comparison: most of its magnets, ordered alloys and semimetals, every crystal of over 24 atoms, and those with Pr, Nd or a noble gas. Eleven electron barriers with those metals, seven of them Cr's, were then 0.77 eV off, or 0.43 without Cr on BN, which was 2.2 eV too low. Three more were stopped unfinished.", "properties": {"electron barrier": {"bar": "missed, with an error in a change of substrate of 0.63 eV, against a bar of 0.40 and 1.31 for predicting no change", "least_change_taken_as_resolved": "0.65 eV"}, "hole barrier": {"bar": "missed, with an error in a change of substrate of 0.80 eV, against a bar of 0.40 and 1.71 for predicting no change", "least_change_taken_as_resolved": "0.8 eV"}}, "failed": {"a barrier's change between two metals on one substrate": "an error of 0.44 eV, against a bar of 0.40 and 0.38 for predicting no change", "work of separation": "an error in a change of 1.04 J/m², against a bar of 0.45 and 0.54 for predicting no change"}}, "known_limit": "Against measurements of liquid metals on crystals with a gap, this method's works of separation did worse than predicting no change. They are those of ideal, clean faces, and can be many times the measured ones, above all on diamond, SiC and nitrides.", "warnings": ["Nothing tests how far the two crystals would react in time, or whether this interface could be grown. Other faces, endings or oxygen contents can give very different values."], "substrate": {"formula": "ZrSiO4", "space_group": "I4_1/amd", "lattice_lengths_A": [6.605, 6.605, 5.99], "face": "(100)", "cells_in_the_ending": 1, "outer_planes_before_relaxing": "O₂, Zr₂Si₂O₄ at 1.2 Å, O₂ at 2.4 Å", "on_the_relaxed_bare_face": "each element's outermost atom lies at a depth of 0.0 Å for O, 1.1 Å for Si and 1.2 Å for Zr", "hse06_gap_eV": 6.49, "r2scan_rvv10_gap_without_spin_orbit_coupling_eV": 5.27, "spin_orbit_coupling_included": true, "bare_ionisation_energy_eV": 9.0, "bare_electron_affinity_eV": 2.51}, "film": {"formula": "Pt2Si3", "space_group": "P6_3/mmc", "lattice_lengths_A": [3.903, 3.903, 12.003], "face": "(0001)", "cells_in_the_ending": 1, "outer_planes_before_relaxing": "Si, Pt at 0.9 Å, Si at 2.2 Å", "on_the_relaxed_bare_face": "each element's outermost atom lies at a depth of 0.0 Å for Si and 0.7 Å for Pt", "note": "The lattice lengths are the unstrained crystal's, and the bare levels the strained film's.", "bare_work_function_eV": 4.43}, "fit": "6 cells of Pt₂Si₃(0001) on 2 of ZrSiO₄(100), with [1-100] along [010], in 79.1 Å² and 204 atoms; the film is strained by +2.3% and −2.3% in the plane and +0.1% along its normal", "values": {"electron_barrier_eV": 1.52, "hole_barrier_eV": 4.97, "work_of_separation_J_per_m2": 1.23, "shortest_distance_across_A": 1.76, "interface_dipole_eV": 0.4}, "standard_errors": {}, "definitions": {"electron_barrier_eV": "The substrate's conduction edge less the Fermi level.", "hole_barrier_eV": "The Fermi level less the substrate's valence edge.", "work_of_separation_J_per_m2": "The energy to part the interface into two relaxed slabs, with the film still strained.", "shortest_distance_across_A": "The shortest distance between an atom of the substrate and one of the film.", "interface_dipole_eV": "How far joining raises the film's levels against the substrate's, from where a common vacuum level puts them."}, "search": ["the learned potential PET-MAD, with D3's dispersion, relaxed 30 placings of 3 pairs of endings, and has a work of separation of 1.25 J/m² for this one", "ZrSiO₄ ends, before relaxing and in one cell of its face, in O₂, Zr₂Si₂O₄ at 1.2 Å, O₂ at 2.4 Å", "Pt₂Si₃ ends, before relaxing and in one cell of its face, in Si, Pt at 0.9 Å, Si at 2.2 Å"], "other_endings": ["in the same DFT with Pt₂Si₃ ending in Si, Pt at 1.4 Å, Si at 2.2 Å, which ranks 0.22 J/m² behind: electron barrier 1.48 eV, hole barrier 5.01 eV, dipole +0.19 eV and work of separation 1.10 J/m², with a bare work function of 4.19 eV for Pt₂Si₃ and Si–O nearest across (its joined cell's furthest atom, of Si, moved 0.41 Å)", "in the same DFT with Pt₂Si₃ ending in Pt, Si at 0.9 Å, Si at 2.4 Å, which ranks 0.70 J/m² behind: electron barrier 1.95 eV, hole barrier 4.54 eV, dipole +0.15 eV and work of separation 0.60 J/m², with a bare work function of 4.62 eV for Pt₂Si₃ and Pt–O nearest across (its joined cell's furthest atom, of Pt, moved 0.79 Å; less sure, for a slab that may have changed form)"], "bonding": "shortest distance across 1.76 Å (Si–O, the film's atom first); contacts within 1.17 times their covalent radii and 0.7 Å of both atoms' shortest: Si–O 5.1 per nm² at 1.76–1.77 Å, Si–Zr 2.5 per nm² at 2.83 Å", "structure": {"cell_A": [[0.0, 6.605, 0.0], [-11.979, 0.0, 0.0], [0.0, 0.0, 44.8]], "symbols": "O O Zr Zr Si Si O O O O O O O O Zr Zr Si Si O O O O O O O O Zr Zr Si Si O O O O O O O O Zr Zr Si Si O O O O O O O O Zr Zr Si Si O O O O O O O O Zr Zr Si Si O O O O O O O O Zr Zr Si Si O O O O O O O O Zr Zr Si Si O O O O O O O O Zr Zr Si Si O O O O O O O O Zr Zr Si Si O O O O O O O O Zr Zr Si Si O O O O O O O O Zr Zr Si Si O O O O O O Si Pt Si Pt Si Si Pt Si Pt Si Si Pt Si Pt Si Si Pt Si Pt Si Si Pt Si Pt Si Si Pt Si Pt Si Si Pt Si Pt Si Si Pt Si Pt Si Si Pt Si Pt Si Si Pt Si Pt Si Si Pt Si Pt Si Si Pt Si Pt Si", "substrate_atoms": 144, "positions_from_the_learned_potential_A": [[-1.24, 3.3, 7.04], [-0.26, 6.6, 7.04], [-4.56, 6.6, 8.26], [-2.92, 3.3, 8.26], [-6.02, 3.3, 8.09], [-1.47, 6.6, 8.09], [-4.88, 2.11, 8.08], [-2.6, 1.19, 8.08], [-4.88, 4.49, 8.08], [-2.6, 5.41, 8.08], [-0.49, 6.6, 9.44], [-1.01, 3.3, 9.44], [-4.09, 6.6, 10.29], [-3.4, 3.3, 10.29], [-1.48, 3.3, 11.51], [-6.01, 6.61, 11.51], [-3.0, 6.6, 11.51], [-4.48, 3.3, 11.51], [-1.93, 5.38, 11.51], [-5.55, 4.52, 11.51], [-1.93, 1.22, 11.51], [-5.55, 2.08, 11.51], [-3.42, 3.3, 12.73], [-4.07, 0.0, 12.73], [-1.07, 3.3, 13.59], [-0.42, 0.0, 13.59], [-4.49, 0.0, 14.81], [-2.99, 3.3, 14.81], [-5.99, 3.3, 14.81], [-1.5, 0.0, 14.81], [-4.92, 2.08, 14.81], [-2.57, 1.22, 14.81], [-4.92, 4.52, 14.81], [-2.57, 5.39, 14.81], [-0.42, 0.0, 16.03], [-1.07, 3.3, 16.03], [-4.07, 0.0, 16.9], [-3.42, 3.3, 16.9], [-1.5, 3.3, 18.12], [-5.99, 0.0, 18.12], [-2.99, 0.0, 18.12], [-4.49, 3.3, 18.12], [-1.92, 5.39, 18.12], [-5.57, 4.52, 18.12], [-1.92, 1.22, 18.12], [-5.57, 2.08, 18.12], [-3.42, 3.3, 19.33], [-4.07, 0.0, 19.33], [-1.07, 3.3, 20.2], [-0.42, 0.0, 20.2], [-4.5, 0.0, 21.38], [-2.98, 3.31, 21.37], [-5.99, 3.3, 21.4], [-1.5, 0.0, 21.4], [-4.92, 2.09, 21.44], [-2.57, 1.22, 21.44], [-4.92, 4.52, 21.44], [-2.57, 5.39, 21.44], [-0.42, 0.01, 22.62], [-1.04, 3.31, 22.65], [-4.1, 0.0, 23.52], [-3.4, 3.31, 23.5], [-1.47, 3.31, 24.72], [-6.02, 0.0, 24.73], [-2.94, 0.01, 24.63], [-4.55, 3.31, 24.61], [-1.89, 5.39, 24.63], [-5.62, 4.52, 24.68], [-1.88, 1.23, 24.68], [-5.59, 2.08, 24.63], [-3.6, 3.34, 25.92], [-3.87, 0.03, 25.96], [-7.23, 3.3, 7.04], [-6.25, 6.6, 7.04], [-10.55, 6.6, 8.26], [-8.91, 3.3, 8.26], [-0.03, 3.3, 8.09], [-7.46, 6.6, 8.09], [-10.87, 2.11, 8.08], [-8.59, 1.19, 8.08], [-10.87, 4.49, 8.08], [-8.59, 5.41, 8.08], [-6.48, 6.6, 9.44], [-7.0, 3.3, 9.44], [-10.08, 6.6, 10.29], [-9.39, 3.3, 10.29], [-7.47, 3.3, 11.51], [-0.02, 6.61, 11.51], [-8.99, 6.6, 11.51], [-10.47, 3.3, 11.51], [-7.92, 5.38, 11.51], [-11.54, 4.52, 11.51], [-7.92, 1.22, 11.51], [-11.54, 2.08, 11.51], [-9.41, 3.3, 12.73], [-10.06, 0.0, 12.73], [-7.06, 3.3, 13.59], [-6.41, 0.0, 13.59], [-10.48, 0.0, 14.81], [-8.98, 3.3, 14.81], [0.0, 3.3, 14.81], [-7.49, 0.0, 14.81], [-10.91, 2.08, 14.81], [-8.56, 1.22, 14.81], [-10.91, 4.52, 14.81], [-8.56, 5.39, 14.81], [-6.41, 0.0, 16.03], [-7.06, 3.3, 16.03], [-10.06, 0.0, 16.9], [-9.41, 3.3, 16.9], [-7.49, 3.3, 18.12], [0.0, 0.0, 18.12], [-8.98, 0.0, 18.12], [-10.48, 3.3, 18.12], [-7.91, 5.39, 18.12], [-11.56, 4.52, 18.12], [-7.91, 1.22, 18.12], [-11.56, 2.08, 18.12], [-9.41, 3.3, 19.33], [-10.06, 0.0, 19.33], [-7.06, 3.3, 20.2], [-6.41, 0.0, 20.2], [-10.47, 0.0, 21.37], [-8.99, 3.3, 21.37], [-11.97, 3.3, 21.41], [-7.49, 6.6, 21.41], [-10.9, 2.09, 21.42], [-8.56, 1.22, 21.42], [-10.9, 4.52, 21.43], [-8.56, 5.39, 21.42], [-6.45, 6.6, 22.66], [-7.07, 3.3, 22.63], [-10.06, 6.6, 23.52], [-9.4, 3.28, 23.53], [-7.48, 3.28, 24.65], [-0.01, 6.6, 24.65], [-9.01, 6.6, 24.75], [-10.46, 3.3, 24.76], [-7.94, 5.38, 24.77], [-11.51, 4.53, 24.73], [-7.94, 1.21, 24.75], [-11.54, 2.09, 24.77], [-9.29, 3.34, 25.93], [-10.18, 0.06, 25.92], [-1.15, 5.59, 37.76], [-11.13, 0.03, 37.09], [-11.13, 4.37, 35.84], [-11.14, 6.58, 34.37], [-1.16, 5.53, 33.51], [-11.19, 6.56, 31.97], [-1.15, 5.39, 31.02], [-10.96, 4.74, 29.32], [-0.88, 5.95, 28.15], [-10.62, 0.24, 27.61], [-5.14, 5.59, 37.76], [-3.14, 0.03, 37.09], [-3.14, 4.37, 35.84], [-3.15, 6.58, 34.37], [-5.15, 5.53, 33.51], [-3.11, 6.5, 31.96], [-5.25, 5.75, 31.18], [-2.62, 4.31, 29.28], [-4.83, 5.19, 28.53], [-3.18, 6.51, 27.54], [-3.14, 2.28, 37.76], [-1.14, 3.34, 37.09], [-1.15, 1.07, 35.84], [-1.16, 3.28, 34.37], [-3.15, 2.23, 33.51], [-1.22, 3.21, 31.97], [-3.25, 2.15, 31.13], [-1.05, 1.08, 30.15], [-2.46, 1.98, 28.44], [-0.76, 3.52, 27.49], [-9.13, 5.59, 37.76], [-7.13, 0.03, 37.09], [-7.14, 4.37, 35.84], [-7.15, 6.58, 34.37], [-9.14, 5.53, 33.51], [-7.28, 0.08, 31.95], [-9.26, 5.49, 31.14], [-6.96, 4.55, 29.82], [-8.7, 5.71, 28.51], [-6.69, 0.06, 27.54], [-7.13, 2.28, 37.76], [-5.14, 3.34, 37.09], [-5.14, 1.07, 35.84], [-5.15, 3.28, 34.37], [-7.15, 2.23, 33.51], [-5.19, 3.39, 31.92], [-7.23, 2.34, 31.02], [-4.81, 1.03, 29.34], [-6.49, 2.47, 28.15], [-4.27, 3.17, 27.5], [-11.13, 2.28, 37.76], [-9.13, 3.34, 37.09], [-9.13, 1.07, 35.84], [-9.14, 3.28, 34.37], [-11.14, 2.23, 33.51], [-9.19, 3.27, 31.99], [-11.17, 2.2, 31.17], [-8.63, 1.42, 29.18], [-10.78, 2.47, 28.49], [-8.79, 3.5, 27.6]], "relaxed_positions_A": [[-1.24, 3.3, 7.04], [-0.26, 6.6, 7.04], [-4.56, 6.6, 8.26], [-2.92, 3.3, 8.26], [-6.02, 3.3, 8.09], [-1.47, 6.6, 8.09], [-4.88, 2.11, 8.08], [-2.6, 1.19, 8.08], [-4.88, 4.49, 8.08], [-2.6, 5.41, 8.08], [-0.49, 6.6, 9.44], [-1.01, 3.3, 9.44], [-4.09, 6.6, 10.29], [-3.4, 3.3, 10.29], [-1.48, 3.3, 11.51], [-6.01, 6.61, 11.51], [-3.0, 6.6, 11.51], [-4.48, 3.3, 11.51], [-1.93, 5.38, 11.51], [-5.55, 4.52, 11.51], [-1.93, 1.22, 11.51], [-5.55, 2.08, 11.51], [-3.42, 3.3, 12.73], [-4.07, 0.0, 12.73], [-1.07, 3.3, 13.59], [-0.42, 0.0, 13.59], [-4.49, 0.0, 14.81], [-2.99, 3.3, 14.81], [-5.99, 3.3, 14.81], [-1.5, 0.0, 14.81], [-4.92, 2.08, 14.81], [-2.57, 1.22, 14.81], [-4.92, 4.52, 14.81], [-2.57, 5.39, 14.81], [-0.42, 0.0, 16.03], [-1.07, 3.3, 16.03], [-4.07, 0.0, 16.9], [-3.42, 3.3, 16.9], [-1.5, 3.3, 18.12], [-5.99, 0.0, 18.12], [-2.99, 0.0, 18.12], [-4.49, 3.3, 18.12], [-1.92, 5.39, 18.12], [-5.57, 4.52, 18.12], [-1.92, 1.22, 18.12], [-5.57, 2.08, 18.12], [-3.42, 3.3, 19.33], [-4.07, 0.0, 19.33], [-1.07, 3.3, 20.2], [-0.42, 0.0, 20.2], [-4.51, 0.0, 21.43], [-2.98, 3.3, 21.43], [-5.99, 3.3, 21.41], [-1.5, 0.0, 21.41], [-4.92, 2.09, 21.43], [-2.57, 1.22, 21.43], [-4.92, 4.52, 21.43], [-2.57, 5.39, 21.43], [-0.41, 0.0, 22.62], [-1.06, 3.3, 22.64], [-4.08, 0.01, 23.53], [-3.42, 3.31, 23.51], [-1.48, 3.31, 24.78], [-6.01, 0.01, 24.79], [-2.94, 0.01, 24.66], [-4.55, 3.32, 24.64], [-1.89, 5.38, 24.62], [-5.63, 4.53, 24.68], [-1.86, 1.22, 24.69], [-5.6, 2.08, 24.63], [-3.62, 3.35, 25.97], [-3.87, 0.02, 25.99], [-7.23, 3.3, 7.04], [-6.25, 6.6, 7.04], [-10.55, 6.6, 8.26], [-8.91, 3.3, 8.26], [-0.03, 3.3, 8.09], [-7.46, 6.6, 8.09], [-10.87, 2.11, 8.08], [-8.59, 1.19, 8.08], [-10.87, 4.49, 8.08], [-8.59, 5.41, 8.08], [-6.48, 6.6, 9.44], [-7.0, 3.3, 9.44], [-10.08, 6.6, 10.29], [-9.39, 3.3, 10.29], [-7.47, 3.3, 11.51], [-0.02, 6.61, 11.51], [-8.99, 6.6, 11.51], [-10.47, 3.3, 11.51], [-7.92, 5.38, 11.51], [-11.54, 4.52, 11.51], [-7.92, 1.22, 11.51], [-11.54, 2.08, 11.51], [-9.41, 3.3, 12.73], [-10.06, 0.0, 12.73], [-7.06, 3.3, 13.59], [-6.41, 0.0, 13.59], [-10.48, 0.0, 14.81], [-8.98, 3.3, 14.81], [0.0, 3.3, 14.81], [-7.49, 0.0, 14.81], [-10.91, 2.08, 14.81], [-8.56, 1.22, 14.81], [-10.91, 4.52, 14.81], [-8.56, 5.39, 14.81], [-6.41, 0.0, 16.03], [-7.06, 3.3, 16.03], [-10.06, 0.0, 16.9], [-9.41, 3.3, 16.9], [-7.49, 3.3, 18.12], [0.0, 0.0, 18.12], [-8.98, 0.0, 18.12], [-10.48, 3.3, 18.12], [-7.91, 5.39, 18.12], [-11.56, 4.52, 18.12], [-7.91, 1.22, 18.12], [-11.56, 2.08, 18.12], [-9.41, 3.3, 19.33], [-10.06, 0.0, 19.33], [-7.06, 3.3, 20.2], [-6.41, 0.0, 20.2], [-10.47, -0.0, 21.41], [-9.0, 3.3, 21.42], [-11.98, 3.3, 21.42], [-7.49, 6.6, 21.42], [-10.9, 2.08, 21.41], [-8.56, 1.22, 21.41], [-10.9, 4.52, 21.41], [-8.56, 5.39, 21.41], [-6.43, 6.61, 22.64], [-7.08, 3.3, 22.62], [-10.05, 6.6, 23.51], [-9.41, 3.28, 23.52], [-7.48, 3.29, 24.67], [-0.01, 6.59, 24.67], [-9.0, 6.6, 24.75], [-10.47, 3.3, 24.76], [-7.94, 5.38, 24.75], [-11.51, 4.53, 24.73], [-7.94, 1.22, 24.74], [-11.53, 2.08, 24.75], [-9.28, 3.34, 25.92], [-10.18, 0.04, 25.9], [-1.01, 5.63, 37.86], [-11.0, 0.08, 37.18], [-11.0, 4.42, 35.93], [-11.01, 6.62, 34.46], [-1.02, 5.58, 33.6], [-11.03, 6.62, 32.02], [-1.04, 5.49, 31.1], [-10.9, 4.61, 29.48], [-0.82, 5.83, 28.21], [-10.58, 0.12, 27.62], [-5.01, 5.63, 37.86], [-3.01, 0.08, 37.18], [-3.01, 4.42, 35.93], [-3.02, 6.62, 34.46], [-5.02, 5.58, 33.6], [-2.99, 6.61, 32.04], [-5.1, 5.76, 31.26], [-2.66, 4.32, 29.43], [-4.87, 5.26, 28.6], [-3.14, 6.49, 27.6], [-3.01, 2.33, 37.86], [-1.01, 3.38, 37.18], [-1.01, 1.12, 35.93], [-1.02, 3.32, 34.46], [-3.02, 2.27, 33.6], [-1.08, 3.3, 32.06], [-3.09, 2.27, 31.23], [-0.87, 1.13, 30.09], [-2.52, 1.99, 28.55], [-0.75, 3.42, 27.51], [-9.0, 5.63, 37.86], [-7.0, 0.08, 37.18], [-7.0, 4.42, 35.93], [-7.01, 6.62, 34.46], [-9.01, 5.58, 33.6], [-7.11, 0.08, 32.06], [-9.07, 5.53, 31.23], [-6.92, 4.54, 30.0], [-8.68, 5.63, 28.56], [-6.7, 0.07, 27.53], [-7.0, 2.33, 37.86], [-5.01, 3.38, 37.18], [-5.01, 1.12, 35.93], [-5.02, 3.32, 34.46], [-7.01, 2.27, 33.6], [-5.05, 3.41, 32.01], [-7.08, 2.3, 31.12], [-4.79, 1.06, 29.42], [-6.56, 2.48, 28.23], [-4.31, 3.2, 27.58], [-11.0, 2.33, 37.86], [-9.0, 3.38, 37.18], [-9.0, 1.12, 35.93], [-9.01, 3.32, 34.46], [-11.01, 2.27, 33.6], [-9.04, 3.3, 32.06], [-11.06, 2.3, 31.24], [-8.58, 1.34, 29.33], [-10.74, 2.32, 28.54], [-8.85, 3.43, 27.63]], "largest_force_eV_per_A": 0.065}, "run_times": ["structure search with the learned potential PET-MAD and D3 (204 atoms): 484 s on 16 vCPUs (AMD EPYC).", "r²SCAN+rVV10 potentials and edges of a bulk crystal in our DFT code (12 atoms): 5 s on 16 vCPUs (AMD EPYC).", "HSE06 band edges of a bulk crystal in our DFT code (12 atoms): 9 s on 16 vCPUs (AMD EPYC).", "r²SCAN+rVV10 relaxation of a slab in our DFT code, 8 runs (60 to 204 atoms): 93 to 2,297 s each on 16 vCPUs (Intel Xeon).", "r²SCAN+rVV10 single point of a slab in our DFT code, 3 runs (204 atoms): 314 to 491 s each on 60 vCPUs (Intel Xeon).", "r²SCAN+rVV10 single point of a slab in our DFT code, 4 runs (60 to 144 atoms): 68 to 270 s each on 16 vCPUs (Intel Xeon)."]}